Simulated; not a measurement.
{"material": "I4₁md NbP(101) on Cm B₄C(010)", "family": "metals on semiconductors and insulators", "design": {"substrate": "B4C", "film": "NbP", "fit": 1}, "method": "One abrupt interface between two stoichiometric slabs in vacuum, at 0 K, with the film strained to the substrate. Indices are on the axes of each space group's standard setting. Each crystal was relaxed beforehand in r²SCAN+rVV10 in VASP. The learned potential PET-MAD ranked its faces and endings, and with D3 chose the arrangement, and but for magnetic metals and some other magnets set the film's thinning and inner displacements and each slab's far face, which DFT holds as they are. r²SCAN+rVV10 in our DFT code (PAW, 480 eV, dipole correction) relaxed up to 6 Å on each side of the interface, and the same atoms of each slab alone, for up to three pairs of endings. The values are those of the pair with the highest work of separation less the cost of its two cuts, which is the potential's less what the bare slabs gain in DFT. Band edges are those of the unstrained bulk crystals in HSE06, plus any spin–orbit shift from r²SCAN in VASP, lined up by the atoms' potentials in each slab's middle, and followed to the interface along any field there.", "check_against_measurements": {"summary": "The barriers were compared with published measurements on 249 pairs, whatever face was measured and with a pair's two barriers related by its measured gap, and were 0.45 eV off for electrons and 0.53 for holes (root mean square), with the largest misses on wide gaps. Their differences between two substrates under one metal beat predicting none, though for electrons only narrowly without the gaps of over 5 eV, but those between two metals on one substrate didn't: they were 0.44 eV off against 0.38, though 70% of those measured at 0.2 eV or more had the right sign. The works were compared with those of 62 pairs, mostly from liquid drops on ceramics or glass and then raised by 28% (the median by which the solid metals' calculated surface energies exceed their liquids' measured surface tensions), and were 0.76 J/m² too high on average, most of all on nitrides, SiC and diamond, and their differences were worse than predicting none (1.04 against 0.54 J/m²). The dipole is unchecked. Where two metals' barriers were calculated to differ by 0.65 eV or more, the measured difference was typically a third of that, so a ranking of metals is the calculation's, and may not hold in real contacts. The 25 electron barriers that were calculated at 0.6 eV or less, with 1.5 eV or more for holes, were 0.5 eV too low on average. About a fifth of the library was added after this comparison: most of its magnets, ordered alloys and semimetals, every crystal of over 24 atoms, and those with Pr, Nd or a noble gas. Eleven electron barriers with those metals, seven of them Cr's, were then 0.77 eV off, or 0.43 without Cr on BN, which was 2.2 eV too low. Three more were stopped unfinished.", "properties": {"electron barrier": {"bar": "missed, with an error in a change of substrate of 0.63 eV, against a bar of 0.40 and 1.31 for predicting no change", "least_change_taken_as_resolved": "0.65 eV"}, "hole barrier": {"bar": "missed, with an error in a change of substrate of 0.80 eV, against a bar of 0.40 and 1.71 for predicting no change", "least_change_taken_as_resolved": "0.8 eV"}}, "failed": {"a barrier's change between two metals on one substrate": "an error of 0.44 eV, against a bar of 0.40 and 0.38 for predicting no change", "work of separation": "an error in a change of 1.04 J/m², against a bar of 0.45 and 0.54 for predicting no change"}}, "known_limit": "Against measurements of liquid metals on crystals with a gap, this method's works of separation did worse than predicting no change. They are those of ideal, clean faces, and can be many times the measured ones, above all on diamond, SiC and nitrides.", "warnings": ["B₄C is a small ordered cell, which stands for a crystal whose mixed atoms are usually disordered. Its gap and band edges may differ from a random one's by a few tenths of an eV.", "Real boron carbide's gap is much narrower than any ordered cell's.", "Nothing tests how far the two crystals would react in time, or whether this interface could be grown. Other faces, endings or oxygen contents can give very different values."], "caution": "Some of these results are doubtful; see the notes after them.", "substrate": {"formula": "B4C", "space_group": "Cm", "lattice_lengths_A": [8.747, 5.592, 5.041], "face": "(010)", "cells_in_the_ending": 1, "outer_planes_before_relaxing": "B₂, B₂ at 0.5 Å, B₄C₃ at 1.4 Å, B₂ at 2.3 Å", "on_the_relaxed_bare_face": "each element's outermost atom lies at a depth of 0.0 Å for B and 1.3 Å for C", "hse06_gap_eV": 3.78, "r2scan_rvv10_gap_without_spin_orbit_coupling_eV": 3.19, "spin_orbit_coupling_included": false, "bare_ionisation_energy_eV": 6.05, "bare_electron_affinity_eV": 2.27}, "film": {"formula": "NbP", "space_group": "I4_1md", "lattice_lengths_A": [3.334, 3.334, 11.399], "face": "(101)", "cells_in_the_ending": 1, "outer_planes_before_relaxing": "P, Nb at 0.5 Å, Nb at 1.3 Å, P at 2.4 Å", "on_the_relaxed_bare_face": "each element's outermost atom lies at a depth of 0.0 Å for P and 0.5 Å for Nb", "note": "The lattice lengths are the unstrained crystal's, and the bare levels the strained film's.", "bare_work_function_eV": 4.44}, "fit": "4 cells of NbP(101) on 2 of B₄C(010), with [13-1] along [101], in 77.3 Å² and 244 atoms; the film is strained by +0.2% and −2.6% in the plane and +1.0% along its normal", "values": {"electron_barrier_eV": 2.01, "hole_barrier_eV": 1.77, "work_of_separation_J_per_m2": 3.2, "shortest_distance_across_A": 1.83, "interface_dipole_eV": 0.16}, "standard_errors": {}, "definitions": {"electron_barrier_eV": "The substrate's conduction edge less the Fermi level.", "hole_barrier_eV": "The Fermi level less the substrate's valence edge.", "work_of_separation_J_per_m2": "The energy to part the interface into two relaxed slabs, with the film still strained.", "shortest_distance_across_A": "The shortest distance between an atom of the substrate and one of the film.", "interface_dipole_eV": "How far joining raises the film's levels against the substrate's, from where a common vacuum level puts them."}, "search": ["the learned potential PET-MAD, with D3's dispersion, relaxed 64 placings of 4 pairs of endings, and has a work of separation of 3.44 J/m² for this one", "B₄C ends, before relaxing and in one cell of its face, in B₂, B₂ at 0.5 Å, B₄C₃ at 1.4 Å, B₂ at 2.3 Å", "NbP ends, before relaxing and in one cell of its face, in P, Nb at 0.5 Å, Nb at 1.3 Å, P at 2.4 Å"], "other_endings": ["in the same DFT with NbP ending in P, P at 0.8 Å, Nb at 1.3 Å, Nb at 2.1 Å, which ranks 0.16 J/m² behind: electron barrier 2.21 eV, hole barrier 1.57 eV, dipole +1.06 eV and work of separation 3.23 J/m², with a bare work function of 5.54 eV for NbP and P–B nearest across (its joined cell's furthest atom, of B, moved 1.02 Å; less sure, for states deep in a bare slab's gap)", "in the same DFT with B₄C ending in B, B₂ at 0.5 Å, B at 1.0 Å, B₄C₃ at 1.9 Å (the cut goes through a plane of B₂, and leaves it partly filled, with B), which ranks 0.89 J/m² behind: electron barrier 2.52 eV, hole barrier 1.26 eV, dipole −0.41 eV and work of separation 1.97 J/m², with a bare ionisation energy of 6.12 eV for B₄C and P–B nearest across (its joined cell's furthest atom, of B, moved 1.25 Å; less sure, for states deep in a bare slab's gap and a rearranged joined cell)"], "bonding": "shortest distance across 1.83 Å (P–B, the film's atom first); contacts within 1.17 times their covalent radii and 0.7 Å of both atoms' shortest: P–B 5.2 per nm² at 1.83–2.00 Å, Nb–B 14.2 per nm² at 2.24–2.90 Å, Nb–C 2.6 per nm² at 2.47–2.65 Å", "structure": {"cell_A": [[0.831, 7.666, 0.0], [-10.083, 0.0, 0.0], [0.0, 0.0, 43.2]], "symbols": "B B B B B B B B C C C B B B B B B B B B B B B C C C B B B B B B B B B B B B C C C B B B B B B B B B B B B C C C B B B B B B B B B B B B C C C B B B B B B B B B B B B C C C B B B B B B B B B B B B C C C B B B B B B B B B B B B C C C B B B B B B B B B B B B C C C B B B B B B B B B B B B C C C B B B B B B B B B B B B C C C B B B B B B B B B B B B C C C B B B B P Nb Nb P P Nb Nb P P Nb Nb P P Nb Nb P P Nb Nb P P Nb Nb P P Nb Nb P P Nb Nb P P Nb Nb P P Nb Nb P P Nb Nb P P Nb Nb P P Nb Nb P P Nb Nb P P Nb Nb P P Nb Nb P", "substrate_atoms": 180, "positions_from_the_learned_potential_A": [[-2.04, 4.87, 6.77], [-0.63, 5.7, 6.76], [-0.63, 4.17, 7.3], [-2.03, 6.41, 7.31], [-2.15, 3.76, 8.07], [0.46, 5.27, 8.09], [-0.48, 6.82, 8.06], [-1.74, 1.48, 7.83], [-2.98, 5.3, 8.1], [-0.73, 0.56, 8.19], [-2.77, 2.39, 8.18], [-2.07, 6.59, 9.02], [-0.58, 4.01, 9.02], [0.04, 1.02, 9.44], [-3.51, 1.91, 9.44], [-0.56, 5.76, 9.51], [-2.08, 4.85, 9.52], [-3.52, 0.2, 9.99], [0.04, 2.72, 9.99], [-0.0, 0.01, 10.88], [-2.5, 1.41, 10.88], [-3.47, 2.93, 10.88], [-3.87, 5.32, 10.93], [-0.86, 1.5, 10.89], [-2.79, 4.38, 10.88], [0.1, 6.26, 10.88], [0.03, 2.73, 11.78], [-3.51, 0.19, 11.79], [-2.07, 4.85, 12.24], [-0.57, 5.76, 12.26], [-3.51, 1.92, 12.3], [0.04, 1.02, 12.32], [-0.58, 4.02, 12.77], [-2.08, 6.57, 12.78], [-2.11, 3.83, 13.68], [0.43, 5.25, 13.68], [-0.54, 6.77, 13.68], [-1.78, 1.49, 13.68], [-2.96, 5.34, 13.68], [-0.69, 0.56, 13.68], [-2.85, 2.44, 13.68], [-2.08, 6.57, 14.58], [-0.58, 4.02, 14.59], [0.04, 1.02, 15.04], [-3.51, 1.92, 15.05], [-0.57, 5.76, 15.1], [-2.07, 4.85, 15.11], [-3.51, 0.19, 15.56], [0.03, 2.73, 15.57], [0.83, 7.66, 16.47], [-2.51, 1.42, 16.47], [-3.47, 2.94, 16.47], [-3.89, 5.32, 16.47], [-0.86, 1.51, 16.47], [-2.8, 4.39, 16.47], [0.09, 6.27, 16.47], [0.03, 2.73, 17.37], [-3.51, 0.19, 17.38], [-2.07, 4.85, 17.83], [-0.57, 5.76, 17.85], [-3.51, 1.92, 17.9], [0.04, 1.02, 17.91], [-0.58, 4.02, 18.36], [-2.08, 6.57, 18.37], [-2.13, 3.85, 19.3], [0.43, 5.25, 19.3], [-0.53, 6.74, 19.31], [-1.79, 1.48, 19.21], [-2.96, 5.33, 19.3], [-0.71, 0.54, 19.23], [-2.84, 2.44, 19.27], [-2.04, 6.52, 20.2], [-0.62, 4.04, 20.19], [-0.0, 1.02, 20.57], [-3.51, 1.91, 20.62], [-0.51, 5.69, 20.83], [-2.08, 4.83, 20.83], [-3.52, 0.16, 21.1], [-0.04, 2.76, 21.12], [-9.17, 7.57, 21.96], [-2.51, 1.36, 22.03], [-3.46, 2.89, 22.1], [-4.07, 5.16, 22.62], [-0.89, 1.47, 21.97], [-2.87, 4.35, 22.14], [0.32, 6.12, 22.18], [-0.02, 2.76, 22.92], [-3.54, 0.17, 22.86], [-3.55, 1.81, 23.51], [0.07, 1.06, 23.25], [-7.08, 4.87, 6.77], [-5.67, 5.7, 6.76], [-5.67, 4.17, 7.3], [-7.07, 6.41, 7.31], [-7.19, 3.76, 8.07], [-4.58, 5.27, 8.09], [-5.52, 6.82, 8.06], [-6.78, 1.48, 7.83], [-8.02, 5.3, 8.1], [-5.77, 0.56, 8.19], [-7.81, 2.39, 8.18], [-7.11, 6.59, 9.02], [-5.62, 4.01, 9.02], [-5.0, 1.02, 9.44], [-8.55, 1.91, 9.44], [-5.61, 5.76, 9.51], [-7.12, 4.85, 9.52], [-8.56, 0.2, 9.99], [-5.0, 2.72, 9.99], [-5.05, 0.01, 10.88], [-7.54, 1.41, 10.88], [-8.51, 2.93, 10.88], [-8.91, 5.32, 10.93], [-5.9, 1.5, 10.89], [-7.83, 4.38, 10.88], [-4.94, 6.26, 10.88], [-5.01, 2.73, 11.78], [-8.55, 0.19, 11.79], [-7.11, 4.85, 12.24], [-5.61, 5.76, 12.26], [-8.55, 1.92, 12.3], [-5.0, 1.02, 12.32], [-5.62, 4.02, 12.77], [-7.12, 6.57, 12.78], [-7.15, 3.83, 13.68], [-4.61, 5.25, 13.68], [-5.58, 6.77, 13.68], [-6.82, 1.49, 13.68], [-8.0, 5.34, 13.68], [-5.73, 0.56, 13.68], [-7.89, 2.44, 13.68], [-7.12, 6.57, 14.58], [-5.62, 4.02, 14.59], [-5.0, 1.02, 15.04], [-8.55, 1.92, 15.05], [-5.61, 5.76, 15.1], [-7.11, 4.85, 15.11], [-8.55, 0.19, 15.56], [-5.01, 2.73, 15.57], [-4.21, 7.66, 16.47], [-7.55, 1.42, 16.47], [-8.51, 2.94, 16.47], [-8.93, 5.32, 16.47], [-5.9, 1.51, 16.47], [-7.84, 4.39, 16.47], [-4.95, 6.27, 16.47], [-5.01, 2.73, 17.37], [-8.55, 0.19, 17.38], [-7.11, 4.85, 17.83], [-5.61, 5.76, 17.85], [-8.55, 1.92, 17.9], [-5.0, 1.02, 17.91], [-5.62, 4.02, 18.36], [-7.12, 6.57, 18.37], [-7.15, 3.85, 19.26], [-4.6, 5.25, 19.28], [-5.57, 6.77, 19.24], [-6.83, 1.49, 19.2], [-8.01, 5.33, 19.26], [-5.74, 0.56, 19.23], [-7.89, 2.46, 19.23], [-7.1, 6.59, 20.12], [-5.65, 4.03, 20.19], [-5.02, 1.02, 20.57], [-8.6, 1.98, 20.55], [-5.62, 5.75, 20.67], [-7.15, 4.9, 20.69], [-8.55, 0.23, 21.02], [-5.02, 2.73, 21.15], [-4.25, 7.61, 21.97], [-7.55, 1.47, 21.88], [-8.58, 3.07, 21.95], [-8.6, 5.34, 22.99], [-5.94, 1.45, 21.91], [-7.97, 4.52, 21.94], [-4.81, 6.22, 21.87], [-5.07, 2.54, 22.88], [-8.48, 0.3, 22.76], [-8.53, 1.96, 23.25], [-5.1, 0.88, 23.41], [-5.38, 5.0, 36.44], [-6.96, 1.36, 35.22], [-4.3, 6.36, 34.57], [-6.7, 6.91, 34.03], [-4.93, 4.34, 33.17], [-6.39, 0.52, 32.11], [-3.79, 5.62, 31.32], [-6.17, 6.13, 30.76], [-4.4, 3.56, 29.97], [-5.04, 7.42, 28.92], [-3.26, 4.89, 28.12], [-5.64, 5.39, 27.5], [-6.56, 0.87, 26.84], [-4.49, 6.73, 25.67], [-8.11, 0.17, 24.99], [-5.11, 4.62, 24.27], [-8.11, 3.08, 36.44], [-8.86, 7.11, 35.22], [-7.03, 4.44, 34.57], [-9.43, 4.99, 34.03], [-7.66, 2.42, 33.17], [-8.29, 6.27, 32.11], [-6.52, 3.71, 31.32], [-8.9, 4.22, 30.76], [-7.13, 1.65, 29.97], [-7.76, 5.5, 28.88], [-5.99, 2.96, 28.12], [-8.4, 3.46, 27.5], [-8.56, 6.55, 26.74], [-7.23, 4.82, 25.61], [0.02, 5.74, 24.72], [-7.72, 2.59, 24.79], [-0.76, 1.16, 36.44], [-1.51, 5.19, 35.22], [-9.75, 2.52, 34.57], [-2.08, 3.07, 34.03], [-0.31, 0.5, 33.17], [-0.94, 4.36, 32.11], [-9.25, 1.79, 31.32], [-1.55, 2.3, 30.76], [-9.03, 7.4, 29.97], [-0.42, 3.6, 28.86], [-8.73, 1.01, 28.11], [-1.04, 1.53, 27.57], [-1.22, 4.67, 26.64], [0.05, 2.78, 25.62], [-2.66, 4.01, 24.47], [-0.52, 0.46, 24.89], [-2.65, 6.91, 36.44], [-4.24, 3.27, 35.22], [-2.4, 0.61, 34.57], [-4.8, 1.16, 34.03], [-2.2, 6.25, 33.17], [-3.67, 2.44, 32.11], [-1.07, 7.54, 31.32], [-4.28, 0.38, 30.76], [-1.67, 5.48, 29.97], [-3.14, 1.68, 28.9], [-0.56, 6.73, 28.09], [-2.94, 7.3, 27.55], [-3.77, 2.91, 26.82], [-2.7, 0.95, 25.76], [-5.35, 2.26, 25.13], [-2.32, 6.55, 24.25]], "relaxed_positions_A": [[-2.04, 4.87, 6.77], [-0.63, 5.7, 6.76], [-0.63, 4.17, 7.3], [-2.03, 6.41, 7.31], [-2.15, 3.76, 8.07], [0.46, 5.27, 8.09], [-0.48, 6.82, 8.06], [-1.74, 1.48, 7.83], [-2.98, 5.3, 8.1], [-0.73, 0.56, 8.19], [-2.77, 2.39, 8.18], [-2.07, 6.59, 9.02], [-0.58, 4.01, 9.02], [0.04, 1.02, 9.44], [-3.51, 1.91, 9.44], [-0.56, 5.76, 9.51], [-2.08, 4.85, 9.52], [-3.52, 0.2, 9.99], [0.04, 2.72, 9.99], [-0.0, 0.01, 10.88], [-2.5, 1.41, 10.88], [-3.47, 2.93, 10.88], [-3.87, 5.32, 10.93], [-0.86, 1.5, 10.89], [-2.79, 4.38, 10.88], [0.1, 6.26, 10.88], [0.03, 2.73, 11.78], [-3.51, 0.19, 11.79], [-2.07, 4.85, 12.24], [-0.57, 5.76, 12.26], [-3.51, 1.92, 12.3], [0.04, 1.02, 12.32], [-0.58, 4.02, 12.77], [-2.08, 6.57, 12.78], [-2.11, 3.83, 13.68], [0.43, 5.25, 13.68], [-0.54, 6.77, 13.68], [-1.78, 1.49, 13.68], [-2.96, 5.34, 13.68], [-0.69, 0.56, 13.68], [-2.85, 2.44, 13.68], [-2.08, 6.57, 14.58], [-0.58, 4.02, 14.59], [0.04, 1.02, 15.04], [-3.51, 1.92, 15.05], [-0.57, 5.76, 15.1], [-2.07, 4.85, 15.11], [-3.51, 0.19, 15.56], [0.03, 2.73, 15.57], [0.83, 7.66, 16.47], [-2.51, 1.42, 16.47], [-3.47, 2.94, 16.47], [-3.89, 5.32, 16.47], [-0.86, 1.51, 16.47], [-2.8, 4.39, 16.47], [0.09, 6.27, 16.47], [0.03, 2.73, 17.37], [-3.51, 0.19, 17.38], [-2.07, 4.85, 17.83], [-0.57, 5.76, 17.85], [-3.51, 1.92, 17.9], [0.04, 1.02, 17.91], [-0.58, 4.02, 18.36], [-2.08, 6.57, 18.37], [-2.12, 3.86, 19.3], [0.43, 5.25, 19.3], [-0.53, 6.75, 19.31], [-1.79, 1.48, 19.24], [-2.96, 5.34, 19.31], [-0.71, 0.55, 19.24], [-2.85, 2.44, 19.27], [-2.04, 6.53, 20.22], [-0.61, 4.03, 20.19], [0.02, 1.01, 20.57], [-3.5, 1.91, 20.64], [-0.5, 5.69, 20.84], [-2.09, 4.83, 20.85], [-3.51, 0.16, 21.13], [-0.02, 2.75, 21.12], [-9.14, 7.55, 21.97], [-2.5, 1.38, 22.05], [-3.47, 2.9, 22.12], [-4.09, 5.15, 22.63], [-0.86, 1.47, 21.98], [-2.89, 4.35, 22.17], [0.35, 6.09, 22.19], [-0.02, 2.73, 22.92], [-3.53, 0.17, 22.91], [-3.51, 1.82, 23.53], [0.09, 1.04, 23.25], [-7.08, 4.87, 6.77], [-5.67, 5.7, 6.76], [-5.67, 4.17, 7.3], [-7.07, 6.41, 7.31], [-7.19, 3.76, 8.07], [-4.58, 5.27, 8.09], [-5.52, 6.82, 8.06], [-6.78, 1.48, 7.83], [-8.02, 5.3, 8.1], [-5.77, 0.56, 8.19], [-7.81, 2.39, 8.18], [-7.11, 6.59, 9.02], [-5.62, 4.01, 9.02], [-5.0, 1.02, 9.44], [-8.55, 1.91, 9.44], [-5.61, 5.76, 9.51], [-7.12, 4.85, 9.52], [-8.56, 0.2, 9.99], [-5.0, 2.72, 9.99], [-5.05, 0.01, 10.88], [-7.54, 1.41, 10.88], [-8.51, 2.93, 10.88], [-8.91, 5.32, 10.93], [-5.9, 1.5, 10.89], [-7.83, 4.38, 10.88], [-4.94, 6.26, 10.88], [-5.01, 2.73, 11.78], [-8.55, 0.19, 11.79], [-7.11, 4.85, 12.24], [-5.61, 5.76, 12.26], [-8.55, 1.92, 12.3], [-5.0, 1.02, 12.32], [-5.62, 4.02, 12.77], [-7.12, 6.57, 12.78], [-7.15, 3.83, 13.68], [-4.61, 5.25, 13.68], [-5.58, 6.77, 13.68], [-6.82, 1.49, 13.68], [-8.0, 5.34, 13.68], [-5.73, 0.56, 13.68], [-7.89, 2.44, 13.68], [-7.12, 6.57, 14.58], [-5.62, 4.02, 14.59], [-5.0, 1.02, 15.04], [-8.55, 1.92, 15.05], [-5.61, 5.76, 15.1], [-7.11, 4.85, 15.11], [-8.55, 0.19, 15.56], [-5.01, 2.73, 15.57], [-4.21, 7.66, 16.47], [-7.55, 1.42, 16.47], [-8.51, 2.94, 16.47], [-8.93, 5.32, 16.47], [-5.9, 1.51, 16.47], [-7.84, 4.39, 16.47], [-4.95, 6.27, 16.47], [-5.01, 2.73, 17.37], [-8.55, 0.19, 17.38], [-7.11, 4.85, 17.83], [-5.61, 5.76, 17.85], [-8.55, 1.92, 17.9], [-5.0, 1.02, 17.91], [-5.62, 4.02, 18.36], [-7.12, 6.57, 18.37], [-7.15, 3.85, 19.26], [-4.61, 5.25, 19.28], [-5.58, 6.78, 19.24], [-6.84, 1.5, 19.23], [-8.0, 5.35, 19.27], [-5.74, 0.56, 19.24], [-7.89, 2.47, 19.23], [-7.09, 6.6, 20.13], [-5.64, 4.03, 20.19], [-5.01, 1.02, 20.58], [-8.58, 1.98, 20.56], [-5.61, 5.76, 20.68], [-7.14, 4.91, 20.71], [-8.53, 0.24, 21.03], [-5.01, 2.74, 21.15], [-4.23, 7.62, 22.01], [-7.53, 1.49, 21.89], [-8.58, 3.09, 21.95], [-8.51, 5.43, 23.08], [-5.91, 1.46, 21.93], [-8.0, 4.57, 21.98], [-4.79, 6.22, 21.88], [-5.07, 2.54, 22.89], [-8.46, 0.27, 22.77], [-8.52, 1.97, 23.27], [-5.1, 0.88, 23.44], [-5.36, 5.04, 36.52], [-6.94, 1.4, 35.3], [-4.27, 6.4, 34.65], [-6.68, 6.95, 34.11], [-4.91, 4.38, 33.26], [-6.37, 0.57, 32.2], [-3.77, 5.67, 31.4], [-6.15, 6.18, 30.84], [-4.38, 3.61, 30.06], [-5.02, 7.46, 28.99], [-3.23, 4.93, 28.19], [-5.6, 5.43, 27.57], [-6.53, 0.91, 26.87], [-4.45, 6.75, 25.74], [-8.12, 0.23, 25.03], [-5.1, 4.66, 24.3], [-8.08, 3.12, 36.52], [-8.83, 7.15, 35.3], [-7.0, 4.48, 34.65], [-9.4, 5.03, 34.11], [-7.63, 2.46, 33.26], [-8.26, 6.32, 32.2], [-6.5, 3.75, 31.4], [-8.88, 4.26, 30.84], [-7.1, 1.69, 30.06], [-7.74, 5.55, 28.96], [-5.96, 3.01, 28.18], [-8.36, 3.5, 27.63], [-8.51, 6.61, 26.8], [-7.22, 4.83, 25.68], [0.06, 5.85, 24.82], [-7.74, 2.62, 24.84], [-0.73, 1.21, 36.52], [-1.48, 5.23, 35.3], [-9.73, 2.57, 34.65], [-2.05, 3.12, 34.11], [-0.28, 0.55, 33.26], [-0.91, 4.4, 32.2], [-9.22, 1.83, 31.4], [-1.52, 2.34, 30.84], [-9.0, 7.44, 30.06], [-0.4, 3.65, 28.96], [-8.7, 1.05, 28.19], [-1.01, 1.57, 27.67], [-1.19, 4.75, 26.7], [0.1, 2.85, 25.82], [-2.65, 4.03, 24.6], [-0.49, 0.59, 24.93], [-2.63, 6.96, 36.52], [-4.21, 3.32, 35.3], [-2.37, 0.65, 34.65], [-4.78, 1.2, 34.11], [-2.18, 6.3, 33.26], [-3.64, 2.48, 32.2], [-1.04, 7.58, 31.4], [-4.25, 0.43, 30.84], [-1.65, 5.52, 30.06], [-3.13, 1.73, 28.98], [-0.52, 6.79, 28.16], [-2.91, 7.34, 27.63], [-3.75, 2.95, 26.86], [-2.68, 0.98, 25.83], [-5.32, 2.3, 25.15], [-2.3, 6.57, 24.31]], "largest_force_eV_per_A": 0.057}, "notes_on_the_results": {"warnings": ["Alone, the slab of B₄C has states deep in its gap, as a face that isn't fully reconstructed does. Its bare levels, the dipole and the work may therefore be far from a real surface's, and so may the line-up where the crystals hardly bond."]}, "run_times": ["structure search with the learned potential PET-MAD and D3 (244 atoms): 1,030 s on 16 vCPUs (AMD EPYC).", "r²SCAN+rVV10 potentials and edges of a bulk crystal in our DFT code (15 atoms): 5 s on 16 vCPUs (AMD EPYC).", "HSE06 band edges of a bulk crystal in our DFT code (15 atoms): 6 s on 16 vCPUs (AMD EPYC).", "r²SCAN+rVV10 relaxation of a slab in our DFT code, 7 runs (64 to 244 atoms): 46 to 898 s each on 16 vCPUs (AMD EPYC, Intel Xeon).", "r²SCAN+rVV10 single point of a slab in our DFT code, 7 runs (64 to 244 atoms): 35 to 375 s each on 16 vCPUs (AMD EPYC, Intel Xeon)."]}